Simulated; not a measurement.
{"formula": "Sc6Pt5Al", "space_group": "P2/m", "property": "plasma frequency and Fermi velocity", "method": {"name": "r²SCAN", "program": "The DFT code and BoltzTraP2 26.3.1", "known_error": "In our tests on 28 metals, its plasma frequencies missed the measured ones by 13% in the median and were mostly too high, most of all in the magnets Fe and FeSn, at 1.7 and 2.6 times the measured."}, "notes": ["BoltzTraP2 interpolated the bands from 5481 irreducible k-points. The sums over the Fermi surface are at 300 K, without spin–orbit coupling. The plasma frequency is Drude's, unscreened. All electrons are taken to have one mean free path λ, which isn't calculated. Correlations that make electrons heavier are left out."], "values": {"plasma_frequency_eV": 4.59, "rms_fermi_velocity_1e5_m_per_s": 5.0, "resistivity_times_mean_free_path_1e-16_ohm_m2": 12.5, "lowest_plasma_frequency_eV": 4.32, "highest_plasma_frequency_eV": 4.72, "resistivity_times_mean_free_path_along_best_axis_1e-16_ohm_m2": 11.7, "resistivity_times_mean_free_path_along_worst_axis_1e-16_ohm_m2": 14.2}, "structure": {"cell": {"a": 4.624, "b": 6.577, "c": 7.473, "beta": 107.72}, "sites": [["Sc", "2i", 0, 0.2351, 0], ["Sc", "4o", 0.3286, 0.2526, 0.6589], ["Pt", "1d", 0.5, 0, 0], ["Pt", "2m", 0.1739, 0, 0.3466], ["Pt", "2n", 0.1441, 0.5, 0.2836], ["Al", "1e", 0.5, 0.5, 0]], "relaxed_in": "r²SCAN", "starting_structure": "a guess, made by putting other elements into a known structure and scaling its cell"}, "ground_state": {"method": "r²SCAN", "program": "dft", "energy_above_hull_meV_per_atom": 49, "magnetic_order": "none"}, "notes_on_the_results": {"notes": ["The plasma frequency is 4.72 eV along a, 4.71 along b and 4.32 normal to the ab plane, with a root mean square of 4.59. On their own k-mesh, these sums have 0.58 states per eV and atom at the Fermi level.", "The resistivity times λ is 11.7 × 10⁻¹⁶ Ω m² along b, 12.0 along a and 14.2 normal to the ab plane, with a harmonic mean of 12.5.", "The remaining notes are on the crystal's structure and ground state.", "The crystal's structure is within 0.1 Å of space group Cmmm."]}, "run_times": {"this_property": ["r²SCAN single point with band energies, 14 runs (12 atoms, 192 k-points): from 14 s (bands at 108 k-points) to 38 s (bands at 1,096 k-points) on 16 vCPUs (AMD EPYC), summing to 6.4 min.", "BoltzTraP2, band interpolation and Boltzmann transport, 4 runs (12 atoms): from 5 s (7 bands, 108 irreducible k-points) to 18 s (8 bands, 1,905 irreducible k-points) on 4 vCPUs (AMD EPYC), summing to 40 s.", "BoltzTraP2, band interpolation and Boltzmann transport (12 atoms, 8 bands, 5,481 irreducible k-points): 74 s on 32 vCPUs (Intel Xeon).", "Together these used 2.4 vCPU-hours."]}}